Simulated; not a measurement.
{"series": "Pairs of S on a site of N with a defect on a site of B in zinc-blende BN, at the charge 0", "what_changes": "the partner", "about": "These values are gathered from the members' own records, and the series may have further members that aren't given here. A pair of members is compared in the methods that have both. The methods disagree on it if two put it in opposite orders, each by more than any stated margin, and it's otherwise too close to tell if one is within that margin. Signs are counted likewise. A percentage is null where the mean size is within the margin. Agreement between methods doesn't show that they're right.", "quantities": [{"quantity": "the relaxation volume, in Å³", "methods_and_checks": ["Plane-wave PAW DFT, from supercells' stresses, with each method on its own lattice. Against measurements, and as a share of their mean size, HSE06 missed the volumes of 12 dopants in Si, Ge, GaAs and diamond by 20% on average, the pressure shifts of 16 levels in Si, Ge, GaAs and InP by 19%, and the traceless dipoles of 6 defects in Si and diamond by 26%, with every clear sign right. Most of those levels' shifts are largely the band's own. No other host was checked, and so no oxide or nitride."], "members": [{"member": "Be on a site of B", "HSE06": 11.1, "DD-r²SCAN": 11.2, "r²SCAN": 11.4}, {"member": "Si on a site of B", "HSE06": 18.8, "DD-r²SCAN": 19.0, "r²SCAN": 19.3}], "agreement": {"margin": 0.7, "all methods": {"on_each_member's_sign": {"agree": 2, "disagree": 0}, "on_each_pair's_order": {"agree": 1, "disagree": 0}}, "DD-r²SCAN against HSE06": {"on_each_member's_sign": {"agree": 2, "disagree": 0}, "on_each_pair's_order": {"agree": 1, "disagree": 0}, "mean_difference": 0.15, "mean_absolute_difference_as_percent_of_the_mean_size": 1.0, "mean_absolute_difference_in_changes_between_members_as_percent_of_their_mean_size": 1.3}, "r²SCAN against HSE06": {"on_each_member's_sign": {"agree": 2, "disagree": 0}, "on_each_pair's_order": {"agree": 1, "disagree": 0}, "mean_difference": 0.4, "mean_absolute_difference_as_percent_of_the_mean_size": 2.7, "mean_absolute_difference_in_changes_between_members_as_percent_of_their_mean_size": 2.6}}}]}